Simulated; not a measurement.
{"formula": "VSeI", "space_group": "I-4m2", "property": "orbital make-up of the electronic states", "method": {"name": "r²SCAN+rVV10, with Löwdin's projections of the states", "program": "our DFT code", "known_error": "In our tests on 61 crystals, our DFT code and VASP agreed within 0.05 eV on a centre and 1 point on a share nine times in ten, but another choice of orbitals often changes a share by 10 to 60% of itself, and typically moves a centre by 0.1 eV, or by 0.3 for an early metal's d and 0.7 for a metal's p."}, "notes": ["Our DFT code projects the states on free atoms' orbitals, made orthogonal by Löwdin's method, and our own script averages over energy, so counts and shares are approximate.", "A shell's centre is the mean energy of the middle 80% of its filled states, over all its element's atoms, and its marks are the means around their 10% and 90% points. Its count includes its share of the bonds, so a formally empty shell has one too.", "Energies are from the valence-band top, and states are counted down to −17 eV. A shell may have gaps between its marks, so its centre is a mean and needn't be a level. Weight in a distant band can pull a mark far out, and the centre too.", "The shares of the highest filled and the lowest empty state are means over any states that are degenerate with them. Those within 0.3 eV can differ, since a flatter band nearby can outweigh that state.", "The rest of the states lies in shells that aren't named, such as most elements' outer s, or in no orbital, as between the atoms. Most metals' empty p shells aren't projected on, so their neighbours' counts and shares take in part of that weight.", "These states are calculated without spin–orbit coupling, which would split I 5p and Se 4p.", "The remaining notes are on the crystal's structure and ground state.", "Without a U, the gap in r²SCAN+rVV10 of a compound with moments on an open d shell can be several times too narrow.", "r²SCAN+rVV10 can choose the wrong magnetic order, or give one to a crystal that really has none."], "caution": "The crystal's structure or ground state is in some doubt; see the notes after the results.", "structure": {"cell": {"a": 7.707, "c": 10.508}, "sites": [["V", "8i", 0.2238, 0, 0.0978], ["Se", "8i", 0.2334, 0, 0.8688], ["I", "8i", 0.2563, 0, 0.3765]], "relaxed_in": "r²SCAN+rVV10", "starting_structure": "a guess, made by putting other elements into another crystal's structure, and relaxing or resizing it with learned potentials"}, "values": {"filled_shells": {"V 3d": {"electrons_per_atom": 3.7, "centre_eV": -1.68, "lower_mark_eV": -4.3, "upper_mark_eV": -0.2}, "Se 4p": {"electrons_per_atom": 4.5, "centre_eV": -2.82, "lower_mark_eV": -4.5, "upper_mark_eV": -1.4}, "I 5p": {"electrons_per_atom": 5.3, "centre_eV": -3.1, "lower_mark_eV": -4.8, "upper_mark_eV": -1.4}}, "shares_within_0.3_eV_of_the_valence_band_top_percent": {"V 3d": 81, "Se 4p": 10, "I 5p": 7, "the rest": 1}, "shares_within_0.3_eV_of_the_conduction_band_bottom_percent": {"V 3d": 72, "Se 4p": 19, "I 5p": 6, "the rest": 3}, "shares_of_the_highest_filled_state_percent": {"V 3d": 83, "Se 4p": 9, "I 5p": 7, "the rest": 1}, "shares_of_the_lowest_empty_state_percent": {"V 3d": 86, "Se 4p": 10, "I 5p": 3, "the rest": 1}}, "ground_state": {"method": "r²SCAN+rVV10", "program": "our DFT code", "energy_above_hull_meV_per_atom": 16, "magnetic_order": "antiferromagnetic", "kind_of_order_is_decided_in_this_method": false}, "notes_on_the_results": {"notes": ["The remaining notes are on the crystal's structure and ground state.", "The crystal's relaxation began in space group F-43m with 12 atoms in the primitive cell, and didn't keep that symmetry.", "The magnetic order is undecided, since the states that were compared may fill their orbitals differently.", "Against the structure on which the magnetic orders were first compared, the lowest one's relaxation strains the crystal by up to 2.1% and shifts atoms by up to 0.13 Å."]}, "run_times": {"this_property": ["Our DFT code, r²SCAN+rVV10 single point with density of states (24 atoms, 48 k-points, 384-point k-mesh for the density of states, spin-polarised): 5.0 min on 16 vCPUs (Intel Xeon)."]}}